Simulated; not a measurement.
{"material": "amorphous Ge₁₆Ga₁₀Te₇₄", "family": "chalcogenide glasses", "design": {"Ge": 16, "As": 0, "Sb": 0, "Si": 0, "Ga": 10, "chalcogens": {"Te": 100}}, "nominal_atomic_percent": {"Ge": 16, "Ga": 10, "Te": 74.0}, "method": "One small cell of this glass, which a learned potential quenched from the melt. r²SCAN-D3 in the DFT code relaxed the atoms without spin, in a cell whose volume the potential had set, and HSE06 was run on the result. A gap lies between a cell's highest filled and lowest empty levels at Γ. The gap without tail states leaves about four orbitals per hundred atoms out of each band. The formation energy is from the elements' crystals, with no correction. The quench is many orders of magnitude faster than any real melt's, and the glass has no hydrogen or pores, so a deposited film may be denser or lighter. This composition may crystallise or unmix when it is really melted. In tests r²SCAN-D3 lowered the potential's resting cells by 20 to 75 meV/atom, so the potential's structures are approximate.", "check_against_measurements": "None of these values has been checked against measurements.", "atoms_in_the_cell": {"Ga": 8, "Ge": 13, "Te": 60}, "shows_crystalline_order": false, "formation_energy_ev_per_atom": -0.005, "r2scan_gap_ev": 0.264, "r2scan_gap_without_tail_states_ev": 0.778, "hse06_gap_ev": 0.404, "hse06_gap_without_tail_states_ev": 1.065, "relaxation": {"converged": true, "steps": 20, "energy_change_ev": -2.214, "largest_force_left_ev_per_angstrom": 0.048}, "structure_from_the_learned_potential": {"cubic_cell_side_angstrom": 14.164, "positions_angstrom": {"Ga": [[8.64, 0.561, 0.131], [0.328, 5.792, 11.876], [1.415, 9.015, 13.168], [7.124, 9.07, 11.565], [0.756, 12.591, 6.372], [6.591, 6.264, 0.265], [4.743, 0.573, 9.95], [12.938, 9.099, 10.313]], "Ge": [[11.631, 4.714, 5.442], [7.009, 11.489, 3.53], [0.354, 6.519, 3.884], [3.795, 11.52, 12.549], [11.485, 0.343, 5.408], [8.659, 5.299, 3.275], [12.726, 11.468, 9.379], [13.705, 3.098, 2.716], [3.807, 9.099, 7.424], [13.191, 9.101, 5.558], [14.142, 12.195, 0.094], [10.234, 6.843, 11.333], [11.183, 13.672, 11.581]], "Te": [[6.149, 4.69, 3.648], [9.745, 2.91, 3.289], [10.789, 8.867, 4.034], [5.973, 5.842, 6.886], [3.828, 0.343, 4.13], [13.741, 13.171, 11.217], [3.971, 13.889, 7.579], [5.755, 3.895, 1.008], [0.662, 7.34, 9.751], [5.245, 8.28, 1.277], [2.405, 10.871, 0.644], [3.345, 3.448, 12.561], [12.72, 5.503, 2.293], [10.182, 12.173, 9.731], [0.973, 3.313, 11.221], [12.992, 9.373, 12.961], [9.122, 6.419, 0.963], [7.474, 13.256, 6.905], [2.706, 5.45, 3.913], [12.322, 2.24, 8.911], [2.13, 3.275, 2.329], [1.35, 0.452, 7.915], [10.86, 13.687, 2.993], [1.34, 0.409, 0.606], [6.305, 3.177, 7.539], [10.027, 2.825, 0.486], [4.583, 3.221, 9.814], [12.315, 12.227, 6.592], [6.845, 1.62, 12.715], [1.32, 13.079, 3.855], [13.354, 2.285, 5.269], [5.373, 10.882, 8.616], [13.011, 1.653, 0.623], [2.753, 9.711, 11.018], [10.879, 2.093, 11.317], [10.104, 12.675, 13.711], [9.241, 1.215, 6.509], [7.289, 0.154, 10.424], [10.561, 4.118, 7.902], [9.485, 8.965, 12.665], [8.709, 11.198, 5.511], [6.082, 6.569, 11.813], [13.635, 6.433, 6.359], [11.002, 7.857, 9.084], [3.833, 6.696, 8.512], [3.138, 13.941, 11.847], [4.529, 11.237, 4.348], [7.629, 9.496, 1.975], [4.915, 8.614, 5.116], [0.648, 9.029, 3.37], [6.356, 11.296, 12.752], [7.5, 9.196, 8.971], [9.402, 6.856, 5.326], [8.309, 5.136, 10.851], [12.017, 5.547, 12.73], [1.97, 6.583, 13.787], [7.349, 14.029, 2.442], [12.846, 11.762, 2.675], [4.666, 0.096, 1.51], [1.353, 10.205, 7.389]]}}, "structure_relaxed_by_dft": {"cubic_cell_side_angstrom": 14.164, "positions_angstrom": {"Ga": [[8.643, 0.331, 0.213], [0.335, 5.912, 12.139], [1.506, 9.043, 13.217], [7.319, 9.225, 11.643], [1.05, 12.538, 6.181], [6.463, 6.415, 0.39], [4.849, 0.334, 9.846], [13.08, 9.224, 10.182]], "Ge": [[11.635, 4.595, 5.227], [7.061, 11.488, 3.545], [0.363, 6.327, 3.817], [3.928, 11.45, 12.419], [11.646, 0.34, 5.479], [8.502, 5.315, 3.353], [12.657, 11.547, 9.202], [13.419, 2.839, 2.493], [3.978, 9.269, 7.294], [13.062, 8.876, 5.722], [14.041, 11.938, 0.297], [10.289, 6.923, 11.487], [11.087, 13.618, 11.38]], "Te": [[5.931, 4.919, 3.78], [9.556, 2.824, 3.571], [10.901, 8.709, 3.968], [6.272, 5.95, 7.498], [3.543, 0.671, 4.222], [13.64, 13.426, 10.758], [4.217, 13.45, 7.513], [5.64, 4.036, 1.159], [0.692, 7.299, 9.924], [5.309, 8.496, 1.488], [2.453, 11.022, 0.569], [3.804, 3.737, 12.032], [12.518, 5.341, 2.448], [10.096, 11.968, 9.642], [1.131, 3.433, 11.652], [13.107, 9.762, 12.852], [9.022, 6.506, 1.058], [7.453, 13.668, 6.658], [2.253, 4.531, 3.973], [12.613, 2.711, 9.46], [1.713, 3.172, 1.66], [1.709, 0.514, 7.538], [10.995, 13.615, 3.067], [0.684, 0.314, 14.13], [5.652, 3.338, 6.985], [9.602, 2.775, 0.792], [3.968, 2.861, 9.311], [12.591, 12.064, 6.505], [7.33, 1.496, 12.452], [1.276, 13.214, 3.655], [13.495, 2.271, 5.239], [5.408, 10.845, 8.867], [12.521, 1.857, 0.182], [2.95, 9.413, 11.093], [10.485, 2.026, 11.245], [10.445, 12.711, 13.785], [9.726, 1.411, 6.965], [7.431, 0.176, 9.983], [10.84, 4.157, 7.959], [9.554, 8.909, 12.94], [8.571, 11.371, 5.676], [6.101, 6.814, 11.927], [13.668, 6.202, 6.31], [11.0, 7.869, 9.185], [3.742, 6.854, 8.326], [3.376, 13.95, 11.907], [4.518, 11.282, 4.126], [7.853, 9.423, 2.207], [4.859, 8.678, 4.94], [0.694, 8.92, 3.614], [6.487, 11.365, 12.88], [7.664, 9.255, 8.999], [9.438, 6.754, 5.374], [8.262, 5.284, 11.106], [11.978, 5.452, 12.783], [1.694, 6.7, 0.072], [7.224, 14.039, 2.556], [12.848, 11.338, 2.826], [4.581, 0.141, 1.68], [1.569, 10.263, 7.403]]}}, "run_times": ["a learned potential's quench at 0.5 K/ps in LAMMPS, 4 melts to a run, 4 runs (400 atoms): 4,257 to 4,960 s each on 4 vCPUs (AMD EPYC, Intel Xeon).", "a learned potential's quench of 6 small cells in LAMMPS (81 atoms): 160 s on 4 vCPUs (Intel Xeon).", "r²SCAN-D3 relaxation, 6 runs (80 to 81 atoms): 181 to 369 s each on 16 vCPUs (AMD EPYC, Intel Xeon).", "r²SCAN-D3 single point, 6 runs (80 to 81 atoms): 10 to 20 s each on 16 vCPUs (AMD EPYC, Intel Xeon).", "HSE06 single point, 6 runs (80 to 81 atoms): 30 to 49 s each on 16 vCPUs (AMD EPYC, Intel Xeon)."]}